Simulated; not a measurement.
{"material": "I4₁md NbP(001) on Pca2₁ HfO₂(100)", "family": "metals on semiconductors and insulators", "design": {"substrate": "HfO2 Pca2_1", "film": "NbP", "fit": 1}, "method": "One abrupt interface between two stoichiometric slabs in vacuum, at 0 K, with the film strained to the substrate. The bulk runs that line the slabs up are on that build too, but HSE06's edges are from an earlier one, and keep the places that they have there against the middle of r²SCAN+rVV10's gap. Indices are on the axes of each space group's standard setting. Each crystal was relaxed beforehand in r²SCAN+rVV10 in VASP. The learned potential PET-MAD ranked its faces and endings, and with D3 chose the arrangement, and but for magnetic metals and some other magnets set the film's thinning and inner displacements and each slab's far face, which DFT holds as they are. On earlier builds of our DFT code (PAW, 480 eV, dipole correction), r²SCAN+rVV10 first relaxed up to 6 Å on each side of the interface, and the same atoms of each slab alone, for up to three pairs of endings. The reported pair is the one that then had the highest work of separation less the cost of its two cuts, which is the potential's less what the bare slabs gain in DFT. The (001) of NbP is cut with its metal outermost. Wherever its bare slab's outer plane isn't yet wholly of P, the method starts that slab again with its outer bilayer slid and turned over, so that each Nb lies over an atom of P in the next bilayer, and each P over one of Nb. The film is then joined to the substrate again. PET-MAD, with D3, tries 48 placings of the two relaxed slabs as rigid bodies, though not with the film mirrored, which would differ here, and r²SCAN+rVV10 relaxes the best. That cell ends 1.04 J/m² above the first, so the first is reported. In the reported joined cell, NbP's outer plane is still wholly of Nb. The other bare slab is the search's own, and may not be its lowest. Band edges are those of the unstrained bulk crystals in HSE06, plus any spin–orbit shift, lined up by the atoms' potentials in each slab's middle, and followed to the interface along any field there. The spin–orbit shifts of HfO₂ are from r²SCAN in VASP.", "check_against_measurements": {"summary": "The barriers were compared with published measurements on 249 pairs, whatever face was measured and with a pair's two barriers related by its measured gap, and were 0.45 eV off for electrons and 0.53 for holes (root mean square), with the largest misses on wide gaps. Their differences between two substrates under one metal beat predicting none, though for electrons only narrowly without the gaps of over 5 eV, but those between two metals on one substrate didn't: they were 0.44 eV off against 0.38, though 70% of those measured at 0.2 eV or more had the right sign. The works were compared with those of 62 pairs, mostly from liquid drops on ceramics or glass and then raised by 28% (the median by which the solid metals' calculated surface energies exceed their liquids' measured surface tensions), and were 0.76 J/m² too high on average, most of all on nitrides, SiC and diamond, and their differences were worse than predicting none (1.04 against 0.54 J/m²). The dipole is unchecked. Where two metals' barriers were calculated to differ by 0.65 eV or more, the measured difference was typically a third of that, so a ranking of metals is the calculation's, and may not hold in real contacts. The 25 electron barriers that were calculated at 0.6 eV or less, with 1.5 eV or more for holes, were 0.5 eV too low on average. About a fifth of the library was added after this comparison: most of its magnets, ordered alloys and semimetals, every crystal of over 24 atoms, and those with Pr, Nd or a noble gas. Eleven electron barriers with those metals, seven of them Cr's, were then 0.77 eV off, or 0.43 without Cr on BN, which was 2.2 eV too low. Three more were stopped unfinished.", "properties": {"electron barrier": {"bar": "missed, with an error in a change of substrate of 0.63 eV, against a bar of 0.40 and 1.31 for predicting no change", "least_change_taken_as_resolved": "0.65 eV"}, "hole barrier": {"bar": "missed, with an error in a change of substrate of 0.80 eV, against a bar of 0.40 and 1.71 for predicting no change", "least_change_taken_as_resolved": "0.8 eV"}}, "failed": {"a barrier's change between two metals on one substrate": "an error of 0.44 eV, against a bar of 0.40 and 0.38 for predicting no change", "work of separation": "an error in a change of 1.04 J/m², against a bar of 0.45 and 0.54 for predicting no change"}}, "known_limit": "Against measurements of liquid metals on crystals with a gap, this method's works of separation did worse than predicting no change. They are those of ideal, clean faces, and can be many times the measured ones, above all on diamond, SiC and nitrides.", "warnings": ["Nothing tests how far the two crystals would react in time, or whether this interface could be grown. Other faces, endings or oxygen contents can give very different values."], "caution": "Some of these results are doubtful; see the notes after them.", "substrate": {"formula": "HfO2", "space_group": "Pca2_1", "lattice_lengths_A": [5.223, 5.015, 5.037], "face": "(100)", "cells_in_the_ending": 1, "outer_planes_before_relaxing": "O, O at 0.5 Å, Hf at 1.1 Å, Hf at 1.4 Å (the cut goes through a plane of O₂, and leaves it partly filled, with O)", "on_the_relaxed_bare_face": "each element's outermost atom lies at a depth of 0.0 Å for O and 0.9 Å for Hf", "hse06_gap_eV": 6.04, "r2scan_rvv10_gap_without_spin_orbit_coupling_eV": 4.94, "spin_orbit_coupling_included": true, "bare_ionisation_energy_eV": 8.73, "bare_electron_affinity_eV": 2.69}, "film": {"formula": "NbP", "space_group": "I4_1md", "lattice_lengths_A": [3.334, 3.334, 11.399], "face": "(001)", "cells_in_the_ending": 1, "outer_planes_before_relaxing": "Nb, P at 0.9 Å, Nb at 2.8 Å", "on_the_relaxed_bare_face": "each element's outermost atom lies at a depth of 0.0 Å for P and 0.9 Å for Nb", "note": "The lattice lengths are the unstrained crystal's, and the bare levels the strained film's.", "bare_work_function_eV": 4.61}, "fit": "5 cells of NbP(001) on 2 of HfO₂(100), with [2-10] along [011], in 50.5 Å² and 134 atoms; the film is strained by −4.5% and −4.9% in the plane and +4.2% along its normal", "values": {"electron_barrier_eV": 1.83, "hole_barrier_eV": 4.2, "work_of_separation_J_per_m2": 1.64, "shortest_distance_across_A": 2.03, "interface_dipole_eV": 0.09}, "standard_errors": {}, "definitions": {"electron_barrier_eV": "The substrate's conduction edge less the Fermi level.", "hole_barrier_eV": "The Fermi level less the substrate's valence edge.", "work_of_separation_J_per_m2": "The energy to part the interface into two relaxed slabs, with the film still strained.", "shortest_distance_across_A": "The shortest distance between an atom of the substrate and one of the film.", "interface_dipole_eV": "How far joining raises the film's levels against the substrate's, from where a common vacuum level puts them."}, "search": ["the learned potential PET-MAD, with D3's dispersion, relaxed 32 placings, and has a work of separation of 2.76 J/m² for this one, against its own bare slabs", "HfO₂ ends, before relaxing and in one cell of its face, in O, O at 0.5 Å, Hf at 1.1 Å, Hf at 1.4 Å (the cut goes through a plane of O₂, and leaves it partly filled, with O)", "NbP ends, before relaxing and in one cell of its face, in Nb, P at 0.9 Å, Nb at 2.8 Å"], "other_endings": [], "bonding": "shortest distance across 2.03 Å (Nb–O, the film's atom first); contacts within 1.17 times their covalent radii and 0.7 Å of both atoms' shortest: Nb–O 11.9 per nm² at 2.03–2.33 Å", "structure": {"cell_A": [[5.015, 5.037, 0.0], [-5.015, 5.037, 0.0], [0.0, 0.0, 46.08]], "symbols": "O O Hf Hf O O O O Hf Hf O O O O Hf Hf O O O O Hf Hf O O O O Hf Hf O O O O Hf Hf O O O O Hf Hf O O O O Hf Hf O O O O Hf Hf O O O O Hf Hf O O O O Hf Hf O O O O Hf Hf O O O O Hf Hf O O O O Hf Hf O O P Nb P Nb P Nb P Nb P Nb P Nb P Nb P Nb P Nb P Nb P Nb P Nb P Nb P Nb P Nb P Nb P Nb P Nb P Nb P Nb P Nb P Nb P Nb P Nb P Nb", "substrate_atoms": 84, "positions_from_the_learned_potential_A": [[0.01, 8.85, 6.82], [-2.55, 6.16, 7.0], [1.2, 2.53, 7.75], [-1.22, 4.99, 7.93], [2.72, 3.43, 8.62], [0.08, 1.29, 8.87], [0.11, 3.79, 9.41], [-2.28, 5.88, 9.75], [-1.2, 7.55, 10.34], [-3.84, 5.01, 10.67], [2.18, 3.27, 11.24], [-0.18, 6.3, 11.66], [-0.19, 8.81, 11.97], [-2.87, 5.73, 12.45], [1.17, 2.52, 12.97], [-1.17, 5.04, 13.31], [2.87, 3.21, 13.83], [0.2, 1.26, 14.37], [0.2, 3.78, 14.53], [-2.15, 5.73, 15.07], [-1.17, 7.56, 15.58], [-3.85, 5.04, 15.92], [2.15, 3.21, 16.44], [-0.2, 6.3, 16.98], [-0.2, 8.82, 17.14], [-2.87, 5.73, 17.68], [1.17, 2.52, 18.19], [-1.17, 5.04, 18.54], [2.87, 3.21, 19.05], [0.18, 1.24, 19.52], [0.23, 3.76, 19.86], [-2.17, 5.81, 20.31], [-1.17, 7.57, 20.81], [-3.83, 5.03, 21.1], [2.37, 3.37, 22.05], [-0.16, 6.36, 22.22], [-0.11, 8.85, 22.54], [-2.84, 5.79, 22.94], [0.84, 2.15, 23.57], [-1.12, 5.23, 23.8], [1.73, 3.55, 24.8], [-0.63, 1.05, 24.41], [0.01, 3.82, 6.82], [2.46, 6.16, 7.0], [1.2, 7.57, 7.75], [3.79, 4.99, 7.93], [-2.29, 3.43, 8.62], [0.08, 6.32, 8.87], [0.11, 8.83, 9.41], [2.74, 5.88, 9.75], [-1.2, 2.52, 10.34], [1.18, 5.01, 10.67], [-2.84, 3.27, 11.24], [-0.18, 1.26, 11.66], [-0.19, 3.77, 11.97], [2.15, 5.73, 12.45], [1.17, 7.56, 12.97], [3.85, 5.04, 13.31], [-2.15, 3.21, 13.83], [0.2, 6.3, 14.37], [0.2, 8.82, 14.53], [2.87, 5.73, 15.07], [-1.17, 2.52, 15.58], [1.17, 5.04, 15.92], [-2.87, 3.21, 16.44], [-0.2, 1.26, 16.98], [-0.2, 3.78, 17.14], [2.15, 5.73, 17.68], [1.17, 7.56, 18.19], [3.85, 5.04, 18.54], [-2.15, 3.21, 19.05], [0.19, 6.29, 19.63], [0.19, 8.8, 19.81], [2.83, 5.74, 20.31], [-1.19, 2.5, 20.78], [1.16, 5.05, 21.23], [-2.79, 3.29, 21.72], [-0.05, 1.34, 21.95], [-0.14, 3.83, 22.6], [2.21, 5.84, 22.93], [1.32, 7.63, 23.49], [3.37, 4.43, 23.76], [-2.11, 3.52, 24.37], [0.43, 6.29, 24.83], [2.09, 6.93, 39.26], [1.08, 4.91, 38.24], [1.59, 8.44, 36.29], [0.58, 6.43, 35.24], [-1.92, 3.91, 33.32], [2.09, 6.93, 32.29], [-1.42, 2.4, 30.36], [2.59, 5.42, 29.35], [2.1, 6.9, 27.4], [1.08, 4.92, 26.38], [-0.92, 5.92, 39.26], [-1.93, 3.9, 38.24], [-1.42, 7.43, 36.29], [-2.42, 5.42, 35.24], [0.08, 7.94, 33.32], [-0.92, 5.92, 32.29], [0.58, 6.44, 30.36], [-0.41, 4.41, 29.35], [-0.96, 5.87, 27.42], [-1.95, 3.88, 26.4], [3.09, 3.91, 39.26], [-2.93, 6.93, 38.24], [2.59, 5.42, 36.29], [1.59, 3.41, 35.24], [4.1, 5.92, 33.32], [3.09, 3.91, 32.29], [-0.41, 9.45, 30.36], [-1.42, 7.44, 29.33], [3.13, 3.96, 27.42], [-2.88, 7.02, 26.45], [0.08, 2.9, 39.26], [4.09, 5.92, 38.24], [-0.42, 4.41, 36.29], [-1.42, 2.4, 35.24], [1.09, 4.92, 33.32], [0.08, 2.9, 32.29], [1.59, 3.4, 30.37], [0.59, 1.39, 29.32], [0.07, 2.92, 27.42], [-0.87, 0.9, 26.42], [-3.93, 4.91, 39.26], [0.08, 7.93, 38.24], [0.59, 1.39, 36.29], [-0.42, 9.45, 35.24], [-2.92, 6.93, 33.32], [-3.93, 4.92, 32.29], [-2.43, 5.41, 30.36], [1.59, 8.44, 29.32], [-3.92, 4.91, 27.35], [0.04, 7.86, 26.4]], "relaxed_positions_A": [[0.01, 8.85, 6.82], [-2.55, 6.16, 7.0], [1.2, 2.53, 7.75], [-1.22, 4.99, 7.93], [2.72, 3.43, 8.62], [0.08, 1.29, 8.87], [0.11, 3.79, 9.41], [-2.28, 5.88, 9.75], [-1.2, 7.55, 10.34], [-3.84, 5.01, 10.67], [2.18, 3.27, 11.24], [-0.18, 6.3, 11.66], [-0.19, 8.81, 11.97], [-2.87, 5.73, 12.45], [1.17, 2.52, 12.97], [-1.17, 5.04, 13.31], [2.87, 3.21, 13.83], [0.2, 1.26, 14.37], [0.2, 3.78, 14.53], [-2.15, 5.73, 15.07], [-1.17, 7.56, 15.58], [-3.85, 5.04, 15.92], [2.15, 3.21, 16.44], [-0.2, 6.3, 16.98], [-0.2, 8.82, 17.14], [-2.87, 5.73, 17.68], [1.17, 2.52, 18.19], [-1.17, 5.04, 18.54], [2.87, 3.21, 19.05], [0.2, 1.23, 19.49], [0.23, 3.76, 19.83], [-2.15, 5.8, 20.29], [-1.15, 7.57, 20.83], [-3.8, 5.01, 21.1], [2.34, 3.33, 22.03], [-0.16, 6.35, 22.2], [-0.13, 8.85, 22.51], [-2.84, 5.72, 22.91], [0.9, 2.15, 23.51], [-1.11, 5.21, 23.82], [1.7, 3.53, 24.8], [-0.58, 1.07, 24.38], [0.01, 3.82, 6.82], [2.46, 6.16, 7.0], [1.2, 7.57, 7.75], [3.79, 4.99, 7.93], [-2.29, 3.43, 8.62], [0.08, 6.32, 8.87], [0.11, 8.83, 9.41], [2.74, 5.88, 9.75], [-1.2, 2.52, 10.34], [1.18, 5.01, 10.67], [-2.84, 3.27, 11.24], [-0.18, 1.26, 11.66], [-0.19, 3.77, 11.97], [2.15, 5.73, 12.45], [1.17, 7.56, 12.97], [3.85, 5.04, 13.31], [-2.15, 3.21, 13.83], [0.2, 6.3, 14.37], [0.2, 8.82, 14.53], [2.87, 5.73, 15.07], [-1.17, 2.52, 15.58], [1.17, 5.04, 15.92], [-2.87, 3.21, 16.44], [-0.2, 1.26, 16.98], [-0.2, 3.78, 17.14], [2.15, 5.73, 17.68], [1.17, 7.56, 18.19], [3.85, 5.04, 18.54], [-2.15, 3.21, 19.05], [0.2, 6.29, 19.6], [0.2, 8.8, 19.78], [2.85, 5.71, 20.29], [-1.17, 2.5, 20.8], [1.17, 5.03, 21.24], [-2.81, 3.24, 21.68], [-0.04, 1.31, 21.91], [-0.16, 3.8, 22.56], [2.22, 5.83, 22.89], [1.3, 7.61, 23.46], [3.37, 4.45, 23.78], [-2.15, 3.5, 24.38], [0.49, 6.3, 24.84], [2.1, 6.91, 39.33], [1.1, 4.89, 38.31], [1.6, 8.42, 36.36], [0.6, 6.41, 35.31], [-1.91, 3.89, 33.39], [2.11, 6.91, 32.36], [-1.4, 2.37, 30.42], [2.6, 5.4, 29.37], [2.16, 6.91, 27.39], [1.1, 4.9, 26.37], [-0.91, 5.9, 39.33], [-1.91, 3.88, 38.31], [-1.4, 7.41, 36.36], [-2.41, 5.4, 35.31], [0.1, 7.92, 33.39], [-0.9, 5.9, 32.36], [0.59, 6.41, 30.42], [-0.4, 4.38, 29.37], [-0.93, 5.87, 27.46], [-1.96, 3.95, 26.38], [3.11, 3.88, 39.33], [-2.91, 6.91, 38.31], [2.61, 5.4, 36.36], [1.6, 3.38, 35.31], [4.11, 5.9, 33.39], [3.11, 3.89, 32.36], [-0.4, 9.43, 30.41], [-1.41, 7.41, 29.36], [3.14, 3.93, 27.46], [-2.85, 6.99, 26.45], [0.1, 2.88, 39.33], [4.11, 5.9, 38.31], [-0.4, 4.39, 36.36], [-1.41, 2.38, 35.31], [1.1, 4.9, 33.39], [0.1, 2.88, 32.36], [1.61, 3.38, 30.42], [0.6, 1.37, 29.35], [0.05, 2.87, 27.39], [-0.84, 0.79, 26.38], [-3.91, 4.89, 39.33], [0.1, 7.91, 38.31], [0.6, 1.37, 36.36], [-0.4, 9.43, 35.31], [-2.91, 6.91, 33.39], [-3.91, 4.89, 32.36], [-2.41, 5.39, 30.41], [1.61, 8.41, 29.35], [-3.91, 4.89, 27.44], [0.05, 7.83, 26.4]], "largest_force_eV_per_A": 0.011}, "notes_on_the_results": {"warnings": ["HfO₂'s bare levels, and so the dipole, are those of its partly filled plane, and may be far from a real surface's. So may the line-up, where the crystals hardly bond.", "The joined cell has rearranged, moving an atom of O in HfO₂ by 1.3 Å, and another search could end elsewhere.", "Alone, the slab of NbP has rearranged, moving an atom of Nb by 2.0 Å. Its bare levels are that slab's, and the work is measured against it.", "The new slab is one more start, and not a search of the face's reconstructions, and the second joined cell is one more placing. A lower joined cell would have a higher work, and could have another line-up and dipole. The comparison with measurements had each search's own bare slabs and joined cell, so it doesn't test a work that is found this way."]}, "run_times": ["structure search with the learned potential PET-MAD and D3 (134 atoms): 194 s on 16 vCPUs (Intel Xeon).", "r²SCAN+rVV10 potentials and edges of a bulk crystal in our DFT code (12 atoms): 10 s on 16 vCPUs (Intel Xeon).", "HSE06 band edges of a bulk crystal in our DFT code (12 atoms): 11 s on 16 vCPUs (AMD EPYC).", "r²SCAN+rVV10 relaxation of a slab in our DFT code, 3 runs (50 to 134 atoms): 42 to 403 s each on 16 vCPUs (AMD EPYC, Intel Xeon).", "r²SCAN+rVV10 single point of a slab in our DFT code (134 atoms): 250 s on 60 vCPUs (Intel Xeon).", "r²SCAN+rVV10 single point of a slab in our DFT code, 2 runs (50 to 84 atoms): 57 to 189 s each on 16 vCPUs (AMD EPYC).", "r²SCAN+rVV10 single point of a slab in our DFT code, 2 runs (134 atoms): 187 to 190 s each on 32 vCPUs (AMD EPYC).", "r²SCAN+rVV10 single point of a slab in our DFT code, 3 runs (50 to 84 atoms): 57 to 137 s each on 16 vCPUs (AMD EPYC, Intel Xeon).", "potentials and band edges of a bulk crystal in our DFT code, in r²SCAN+rVV10 (12 atoms): 6 s on 16 vCPUs (Intel Xeon).", "r²SCAN+rVV10 relaxation of a slab in our DFT code (50 atoms): 97 s on 8 vCPUs (Intel Xeon).", "search of a film's placings with the learned potential PET-MAD and D3 (134 atoms): 97 s on 16 vCPUs (AMD EPYC).", "r²SCAN+rVV10 relaxation of a slab in our DFT code (134 atoms): 778 s on 16 vCPUs (AMD EPYC).", "HSE06 band edges of HfO₂, at listed points and over the zone, in our DFT code (12 atoms): 15 s on 16 vCPUs (AMD EPYC)."]}